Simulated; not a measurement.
{"material": "amorphous Si₈₂Y₁₈ oxynitride with 15% N", "family": "silicate, aluminate and oxynitride glasses", "design": {"Al": 0, "Mg": 0, "Sr": 0, "La": 0, "Y": 18, "Sc": 0, "Ta": 0, "Ti": 0, "nitrogen": 15}, "nominal_atomic_percent": {"Si": 29.53, "Y": 6.48, "O": 54.39, "N": 9.6}, "method": "One small cell of this glass, which a learned potential quenched from the melt. r²SCAN in the DFT code relaxed the atoms without spin, in a cell whose volume the potential had set, and HSE06 was run on the result. A gap lies between a cell's highest filled and lowest empty levels at Γ, so tail and defect states count. The formation energy is from the elements' crystals and O₂ and N₂ molecules, with no correction. The quench is many orders of magnitude faster than any real melt's, and the glass has no hydrogen or pores, so a deposited film may be denser or lighter. This composition may crystallise, unmix or lose nitrogen when it is really melted.", "check_against_measurements": "None of these values has been checked against measurements.", "atoms_in_the_cell": {"N": 7, "O": 43, "Si": 23, "Y": 5}, "shows_crystalline_order": false, "formation_energy_ev_per_atom": -2.75, "r2scan_gap_ev": 4.239, "hse06_gap_ev": 5.23, "relaxation": {"converged": true, "steps": 7, "energy_change_ev": -0.091, "largest_force_left_ev_per_angstrom": 0.063}, "structure_from_the_learned_potential": {"cubic_cell_side_angstrom": 10.24, "positions_angstrom": {"N": [[7.512, 6.341, 6.988], [5.261, 4.786, 2.098], [1.595, 9.932, 7.223], [1.37, 9.109, 4.547], [10.14, 1.178, 8.272], [2.847, 1.827, 8.654], [2.948, 8.436, 1.832]], "O": [[4.796, 2.672, 5.12], [1.663, 6.793, 0.15], [3.643, 9.347, 9.532], [1.415, 2.311, 6.275], [7.957, 2.324, 9.714], [6.627, 8.856, 7.121], [2.768, 2.256, 3.815], [5.22, 0.623, 8.131], [7.618, 8.085, 1.705], [6.017, 0.489, 5.541], [9.447, 6.764, 0.441], [8.889, 3.698, 7.738], [2.917, 5.673, 1.99], [9.333, 1.553, 1.547], [4.493, 6.878, 0.236], [3.461, 8.056, 6.159], [0.533, 3.806, 1.953], [6.78, 3.809, 6.272], [6.856, 1.194, 1.626], [7.787, 3.626, 1.845], [0.281, 8.84, 9.434], [5.396, 9.243, 1.193], [4.65, 3.578, 7.712], [6.334, 7.823, 4.107], [2.151, 4.366, 8.053], [1.606, 1.292, 1.547], [4.513, 1.29, 0.446], [0.226, 2.048, 3.811], [3.428, 0.266, 5.293], [9.004, 8.072, 3.94], [7.756, 5.869, 3.01], [3.821, 4.236, 10.087], [0.523, 6.576, 5.17], [9.153, 8.839, 7.243], [0.105, 6.496, 8.206], [4.614, 5.156, 5.497], [9.108, 4.588, 5.446], [7.631, 7.982, 9.256], [0.771, 7.034, 2.743], [7.088, 5.793, 0.455], [1.556, 4.279, 4.656], [7.666, 1.193, 7.41], [4.789, 0.746, 3.131]], "Si": [[8.033, 4.742, 6.654], [4.012, 0.678, 9.233], [0.091, 9.657, 8.039], [8.696, 2.125, 8.275], [6.402, 0.261, 7.11], [1.517, 1.375, 7.635], [0.374, 7.84, 4.218], [1.463, 2.641, 4.689], [7.907, 7.194, 0.38], [0.337, 7.205, 9.596], [2.033, 7.06, 1.706], [5.198, 3.825, 6.243], [7.897, 7.847, 7.645], [4.093, 8.444, 0.599], [7.965, 2.195, 1.068], [6.888, 4.979, 1.854], [4.214, 5.397, 0.908], [3.329, 3.536, 8.69], [2.422, 9.247, 5.88], [5.415, 0.555, 1.589], [0.441, 2.219, 2.105], [4.741, 1.063, 4.766], [7.633, 7.553, 3.241]], "Y": [[0.706, 5.092, 6.753], [3.679, 4.293, 3.65], [5.414, 7.241, 5.897], [2.458, 0.053, 2.985], [9.923, 5.045, 3.48]]}}, "structure_relaxed_by_dft": {"cubic_cell_side_angstrom": 10.24, "positions_angstrom": {"N": [[7.493, 6.339, 7.006], [5.257, 4.772, 2.082], [1.594, 9.929, 7.227], [1.33, 9.158, 4.525], [10.137, 1.19, 8.275], [2.862, 1.82, 8.659], [2.934, 8.423, 1.83]], "O": [[4.804, 2.677, 5.123], [1.673, 6.791, 0.127], [3.644, 9.34, 9.547], [1.433, 2.286, 6.269], [7.91, 2.27, 9.714], [6.638, 8.842, 7.119], [2.795, 2.276, 3.82], [5.217, 0.59, 8.128], [7.6, 8.067, 1.719], [5.97, 0.453, 5.543], [9.458, 6.787, 0.462], [8.842, 3.69, 7.77], [2.911, 5.661, 1.97], [9.365, 1.566, 1.517], [4.502, 6.874, 0.231], [3.432, 8.064, 6.127], [0.501, 3.85, 1.97], [6.79, 3.82, 6.232], [6.891, 1.153, 1.67], [7.769, 3.604, 1.821], [0.294, 8.865, 9.445], [5.38, 9.229, 1.225], [4.677, 3.568, 7.718], [6.308, 7.798, 4.098], [2.168, 4.346, 8.038], [1.635, 1.359, 1.527], [4.564, 1.283, 0.438], [0.275, 2.033, 3.794], [3.397, 0.276, 5.253], [8.996, 7.992, 3.954], [7.739, 5.84, 3.004], [3.829, 4.242, 10.068], [0.583, 6.617, 5.176], [9.155, 8.85, 7.248], [0.068, 6.549, 8.205], [4.611, 5.153, 5.515], [9.125, 4.647, 5.503], [7.646, 7.987, 9.266], [0.774, 7.03, 2.738], [7.096, 5.787, 0.45], [1.557, 4.269, 4.671], [7.656, 1.189, 7.395], [4.79, 0.751, 3.127]], "Si": [[8.03, 4.747, 6.686], [4.019, 0.662, 9.24], [0.083, 9.669, 8.047], [8.678, 2.117, 8.283], [6.401, 0.24, 7.097], [1.522, 1.37, 7.635], [0.379, 7.853, 4.205], [1.48, 2.634, 4.693], [7.908, 7.19, 0.391], [0.328, 7.231, 9.603], [2.023, 7.048, 1.688], [5.21, 3.823, 6.243], [7.91, 7.839, 7.655], [4.088, 8.429, 0.611], [7.978, 2.173, 1.073], [6.885, 4.96, 1.836], [4.212, 5.392, 0.899], [3.339, 3.528, 8.681], [2.4, 9.265, 5.853], [5.441, 0.546, 1.598], [0.46, 2.259, 2.096], [4.713, 1.074, 4.758], [7.613, 7.524, 3.246]], "Y": [[0.742, 5.165, 6.759], [3.665, 4.303, 3.668], [5.406, 7.254, 5.917], [2.436, 0.075, 2.943], [9.921, 5.069, 3.515]]}}, "run_times": ["a learned potential's quench at 7 K/ps in LAMMPS, 4 melts to a run, 4 runs (397 to 400 atoms): 3,456 to 3,578 s each on 4 vCPUs (AMD EPYC).", "a learned potential's quench of 6 small cells in LAMMPS (78 atoms): 257 s on 4 vCPUs (AMD EPYC).", "r²SCAN relaxation, 6 runs (78 to 83 atoms): 33 to 94 s each on 16 vCPUs (Intel Xeon).", "r²SCAN single point, 6 runs (78 to 83 atoms): 7 to 16 s each on 16 vCPUs (Intel Xeon).", "HSE06 single point, 6 runs (78 to 83 atoms): 22 to 38 s each on 16 vCPUs (Intel Xeon)."]}